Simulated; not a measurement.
{"formula": "Fr3LaNb2O8", "space_group": "P-3m1", "property": "Bader charges", "method": {"name": "r²SCAN, with Bader's analysis of the density", "program": "our DFT code", "known_error": "In our tests on over 100 crystals, our DFT code's and VASP's mean charges of an element differed by 0.01 e in the median, and by about 0.3 e at most, in perchlorates, where our DFT code's match a calculation with all the electrons."}, "notes": ["Sites are numbered by element in the order of the structure's list, and are given only where an element's atoms differ by 0.05 e or more.", "A Bader charge is not an oxidation state: in a salt it's usually smaller, and in an alloy it also counts how the atoms share the space.", "Our own script averages the atoms' charges, and gives any maximum of the density on a bond between two like atoms of a non-metal or metalloid to those atoms.", "The values leave out spin–orbit coupling.", "The remaining notes are on the crystal's structure and ground state.", "Nearly all the compounds of Fr from which the hull is built are copies of like elements' compounds, so a missing competing phase is likelier than usual.", "In a wide-gap oxide of Ti, V, Nb, Ta, Mo or W, the gap in r²SCAN is typically 0 to 15% below the measured edge of absorption, by our tests."], "structure": {"cell": {"a": 6.509, "c": 8.586}, "sites": [["Fr", "1a", 0, 0, 0], ["Fr", "2d", "1/3", "2/3", 0.2817], ["La", "1b", 0, 0, 0.5], ["Nb", "2d", "1/3", "2/3", 0.7338], ["O", "2d", "1/3", "2/3", 0.9428], ["O", "6i", 0.1758, 0.8242, 0.6636]], "relaxed_in": "r²SCAN", "starting_structure": "a guess, made by putting other elements into another crystal's structure, with its cell estimated from like compounds, by learned potentials and a fit to DFT's volumes"}, "values": {"mean_charges_e": {"Fr": 0.88, "La": 2.24, "Nb": 2.63, "O": -1.26}, "charges_of_unlike_sites_e": {"O1": -1.19, "O2": -1.29}, "mean_basin_volumes_Å3": {"Fr": 39.8, "La": 19.1, "Nb": 11.5, "O": 19.2}}, "ground_state": {"method": "r²SCAN", "program": "our DFT code", "energy_above_hull_meV_per_atom": 6, "magnetic_order": "none"}, "run_times": {"this_property": ["Our DFT code, r²SCAN single point with Bader charges (14 atoms, 144 k-points): 29 s on 4 vCPUs (Intel Xeon)."]}}